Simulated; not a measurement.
{"formula": "Li2Ba2NpS5", "space_group": "C2/m", "property": "effective masses", "method": {"name": "r²SCAN without spin–orbit coupling or phonons, as the bare bands' conductivity masses, averaged over each edge's carriers at 300 K", "program": "The DFT code and BoltzTraP2 26.3.1"}, "notes": ["A carrier's mass is the harmonic mean over directions.", "The distance to the next band is the least at one k-point, among the states within 0.1 eV of the edge.", "The masses are averaged over magnetic domains.", "The moments are held in their order, which a real crystal may have lost at 300 K. Another order, even of nearly the same energy, can halve or double a heavy mass.", "Values are capped at 50 mₑ. A heavier mass is only rough, and the interpolation's noise can make it far too light.", "In reality an actinide's 5f bands are much changed by spin–orbit coupling and by correlation, which are left out, so the figures for any edge that is made of them are only a rough guide.", "The remaining notes are on the crystal's structure and ground state.", "A partly filled 5f shell has several states in r²SCAN, and a calculation can end in one that is up to 0.1 eV per atom above the lowest, with another gap and another ranking of the magnetic orders.", "The ground state's moments on neptunium are the spins alone, without the orbital moments that spin–orbit coupling brings. The real moments on neptunium, and their order, may be quite different, or they may vanish.", "r²SCAN puts the filled 5f levels of neptunium too high and the empty ones too low, so the real gap may be much wider than r²SCAN's.", "With spin–orbit coupling a gap in r²SCAN is usually too narrow, so it needn't be nearer the real one than the gap without.", "r²SCAN can choose the wrong magnetic order, or give one to a crystal that really has none."], "caution": "Some of these results are doubtful; see the notes after them.", "structure": {"cell": {"a": 13.719, "b": 4.169, "c": 9.755, "beta": 118.32}, "sites": [["Li", "4i", 0.4287, 0, 0.6754], ["Ba", "4i", 0.1715, 0, 0.7167], ["Np", "2a", 0, 0, 0], ["S", "2d", 0, 0.5, 0.5], ["S", "4i", 0.1538, 0, 0.2954], ["S", "4i", 0.3952, 0, 0.0648]], "relaxed_in": "r²SCAN", "starting_structure": "a guess, made by putting other elements into another crystal's structure, and relaxing or resizing it with learned potentials"}, "values": {"electron_mass_mₑ": 9.1, "electron_masses_by_direction_mₑ": {"along b": 3.9, "at 18° from the normal to the ab plane": 18, "at 18° from a": "over 50"}, "electron_density_of_states_mass_mₑ": 10, "effective_density_of_conduction_states_at_300_K_per_cm3": 8e+20, "distance_to_the_next_conduction_band_of_its_spin_eV": 0.03, "hole_mass_mₑ": 5.8, "hole_masses_by_direction_mₑ": {"along b": 3.2, "at 3° from the normal to the ab plane": 7.0, "at 3° from a": 17}, "hole_density_of_states_mass_mₑ": 6.0, "effective_density_of_valence_states_at_300_K_per_cm3": 3.7e+20, "distance_to_the_next_valence_band_of_its_spin_eV": 0.01}, "ground_state": {"method": "r²SCAN", "program": "dft", "energy_above_hull_meV_per_atom": 0, "magnetic_order": "antiferromagnetic"}, "notes_on_the_results": {"notes": ["Electrons: 3.91 mₑ along b, 17.5 at 18° from the normal to the ab plane and 61 at 18° from a, with a harmonic mean of 9.11. Their density-of-states mass, with all bands and valleys, is 10.1 mₑ. At the edge's own wavevector, the next band of its spin lies 0.16 eV higher. Among the states within 0.1 eV of the edge, that vertical distance falls to about 0.03 eV.", "The gap of these bands, 1.44 eV, is well under HSE06's, 2.66, so their edges may be other states than the real ones, or have other shapes.", "The magnetic cell is twice as large as the crystal's primitive cell. That folds the bands, so the next band can be the same one, brought from another wavevector."], "on_the_method": {"known_error": "We have no test on magnets or on bands as narrow as its electrons' and holes', whose masses depend strongly on the functional, and whose real carriers often hop as small polarons."}}, "run_times": {"this_property": ["r²SCAN single point with band energies, 4 runs (20 atoms, 80 k-points, spin-polarised): from 2.1 min (bands at 62 k-points) to 4.2 min (bands at 320 k-points) on 16 vCPUs (Intel Xeon), summing to 14 min.", "BoltzTraP2, band interpolation and Boltzmann transport (20 atoms, 18 bands, 321 irreducible k-points): 7 s on 4 vCPUs (Intel Xeon).", "Together these used 3.8 vCPU-hours."]}}